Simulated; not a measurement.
{"material": "amorphous Si₄₅Al₃₄Y₂₁ oxynitride with 12% N", "family": "silicate, aluminate and oxynitride glasses", "design": {"Al": 34, "Mg": 0, "Sr": 0, "La": 0, "Y": 21, "Sc": 0, "Ta": 0, "Ti": 0, "nitrogen": 12}, "nominal_atomic_percent": {"Si": 17.13, "Al": 12.94, "Y": 7.99, "O": 54.51, "N": 7.43}, "method": "One small cell of this glass, which a learned potential quenched from the melt. r²SCAN in the DFT code relaxed the atoms without spin, in a cell whose volume the potential had set, and HSE06 was run on the result. A gap lies between a cell's highest filled and lowest empty levels at Γ, so tail and defect states count. The formation energy is from the elements' crystals and O₂ and N₂ molecules, with no correction. The quench is many orders of magnitude faster than any real melt's, and the glass has no hydrogen or pores, so a deposited film may be denser or lighter. This composition may crystallise, unmix or lose nitrogen when it is really melted.", "check_against_measurements": "None of these values has been checked against measurements.", "atoms_in_the_cell": {"Al": 10, "N": 6, "O": 43, "Si": 14, "Y": 6}, "shows_crystalline_order": false, "formation_energy_ev_per_atom": -2.887, "r2scan_gap_ev": 3.645, "hse06_gap_ev": 4.59, "relaxation": {"converged": true, "steps": 12, "energy_change_ev": -0.243, "largest_force_left_ev_per_angstrom": 0.035}, "structure_from_the_learned_potential": {"cubic_cell_side_angstrom": 10.072, "positions_angstrom": {"Al": [[8.535, 0.621, 1.643], [6.324, 0.053, 3.942], [5.163, 6.427, 1.797], [0.565, 5.314, 0.444], [2.851, 4.721, 1.416], [1.22, 2.791, 4.91], [0.103, 8.349, 3.234], [2.792, 7.144, 3.583], [2.703, 10.031, 8.215], [2.809, 8.847, 1.306]], "N": [[3.656, 1.495, 7.928], [3.741, 3.097, 1.894], [4.328, 4.098, 8.09], [8.865, 0.068, 7.305], [4.788, 5.006, 0.561], [2.708, 8.777, 9.529]], "O": [[9.023, 5.676, 0.008], [3.223, 0.415, 1.758], [5.47, 2.314, 9.869], [4.844, 4.282, 5.115], [7.205, 3.498, 4.292], [1.709, 8.111, 2.541], [0.141, 4.161, 4.586], [8.836, 2.106, 2.531], [2.044, 6.491, 5.043], [3.517, 5.912, 2.615], [6.85, 0.184, 2.133], [1.033, 5.064, 2.19], [7.012, 5.836, 5.413], [0.04, 1.606, 5.501], [2.948, 9.106, 6.704], [6.619, 8.342, 4.103], [10.04, 9.023, 4.957], [9.499, 2.644, 8.029], [4.412, 8.041, 1.508], [2.478, 1.934, 3.995], [6.587, 3.28, 1.773], [9.744, 6.711, 3.86], [6.397, 9.374, 8.51], [4.964, 1.346, 3.58], [2.267, 3.481, 6.167], [5.225, 10.067, 5.599], [1.121, 0.815, 8.516], [6.132, 2.367, 7.164], [8.8, 0.815, 9.958], [4.086, 6.62, 8.548], [2.016, 6.36, 0.271], [1.626, 3.963, 0.039], [6.72, 7.181, 0.758], [7.749, 7.986, 6.448], [3.668, 8.496, 4.212], [7.797, 0.701, 4.922], [6.054, 5.658, 3.075], [1.655, 6.639, 7.761], [8.623, 4.718, 2.565], [9.412, 9.361, 2.179], [6.642, 5.686, 8.733], [5.069, 7.437, 6.083], [8.425, 7.762, 8.822]], "Si": [[9.229, 0.225, 5.573], [5.165, 3.379, 1.044], [6.605, 7.432, 5.412], [3.559, 1.65, 2.738], [2.574, 7.175, 9.036], [5.042, 5.34, 8.997], [9.961, 5.169, 3.341], [7.713, 6.541, 9.691], [7.849, 3.326, 2.732], [7.759, 8.898, 7.839], [6.172, 4.835, 4.408], [4.95, 2.501, 8.322], [9.566, 1.076, 8.567], [4.176, 8.834, 5.684]], "Y": [[3.462, 5.509, 6.405], [4.273, 2.088, 5.647], [0.275, 7.104, 6.104], [5.802, 9.328, 0.507], [1.89, 2.934, 8.274], [8.063, 2.658, 6.304]]}}, "structure_relaxed_by_dft": {"cubic_cell_side_angstrom": 10.072, "positions_angstrom": {"Al": [[8.512, 0.621, 1.624], [6.279, 0.048, 3.896], [5.21, 6.415, 1.771], [0.625, 5.34, 0.507], [2.922, 4.691, 1.435], [1.21, 2.771, 4.911], [0.052, 8.348, 3.172], [2.813, 7.145, 3.492], [2.659, 10.013, 8.214], [2.782, 8.831, 1.279]], "N": [[3.643, 1.453, 7.951], [3.775, 3.058, 1.912], [4.394, 4.049, 8.091], [8.858, 0.064, 7.286], [4.838, 4.956, 0.571], [2.729, 8.744, 9.494]], "O": [[9.1, 5.765, 0.037], [3.222, 0.395, 1.724], [5.477, 2.265, 9.892], [4.847, 4.23, 5.058], [7.256, 3.544, 4.31], [1.664, 8.067, 2.476], [0.198, 4.17, 4.6], [8.868, 2.09, 2.547], [2.196, 6.473, 5.02], [3.592, 5.874, 2.635], [6.828, 0.202, 2.119], [1.083, 5.146, 2.252], [6.857, 5.888, 5.454], [10.021, 1.653, 5.493], [2.689, 9.034, 6.644], [6.461, 8.347, 4.08], [10.008, 9.14, 4.852], [9.491, 2.638, 8.038], [4.374, 8.001, 1.514], [2.456, 1.899, 3.985], [6.644, 3.239, 1.791], [9.805, 6.748, 3.95], [6.38, 9.45, 8.547], [4.927, 1.29, 3.597], [2.285, 3.411, 6.184], [5.053, 10.059, 5.686], [1.097, 0.801, 8.532], [6.136, 2.3, 7.184], [8.778, 0.828, 9.942], [4.217, 6.601, 8.592], [2.125, 6.336, 0.296], [1.651, 3.954, 0.118], [6.717, 7.194, 0.722], [7.528, 8.119, 6.43], [3.51, 8.6, 4.157], [7.71, 0.703, 4.913], [6.125, 5.648, 3.041], [1.823, 6.535, 7.779], [8.692, 4.742, 2.585], [9.364, 9.299, 2.058], [6.736, 5.602, 8.762], [4.883, 7.448, 6.029], [8.401, 7.786, 8.774]], "Si": [[9.154, 0.264, 5.543], [5.206, 3.339, 1.075], [6.455, 7.479, 5.417], [3.541, 1.612, 2.735], [2.697, 7.121, 9.066], [5.126, 5.279, 9.016], [10.008, 5.217, 3.402], [7.754, 6.568, 9.686], [7.914, 3.34, 2.745], [7.691, 8.932, 7.832], [6.178, 4.846, 4.382], [4.96, 2.435, 8.345], [9.547, 1.07, 8.562], [4.007, 8.85, 5.641]], "Y": [[3.539, 5.429, 6.428], [4.238, 2.087, 5.638], [0.786, 7.497, 6.14], [5.74, 9.354, 0.507], [1.883, 2.926, 8.333], [8.032, 2.703, 6.359]]}}, "run_times": ["a learned potential's quench at 7 K/ps in LAMMPS, 4 melts to a run, 4 runs (402 atoms): 2,727 to 4,651 s each on 4 vCPUs (AMD EPYC, Intel Xeon).", "a learned potential's quench of 6 small cells in LAMMPS (79 atoms): 190 s on 4 vCPUs (AMD EPYC).", "r²SCAN relaxation, 6 runs (79 to 84 atoms): 26 to 62 s each on 16 vCPUs (Intel Xeon).", "r²SCAN single point, 6 runs (79 to 84 atoms): 8 to 13 s each on 16 vCPUs (Intel Xeon).", "HSE06 single point, 6 runs (79 to 84 atoms): 17 to 40 s each on 16 vCPUs (AMD EPYC, Intel Xeon)."]}